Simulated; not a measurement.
{"step": "SiH2OH* → SiHOH* + H*", "face": "Mo(110)", "method": "r²SCAN+rVV10 single points in two plane-wave PAW programs, our DFT code and VASP 6.6.1 (at 600 eV, mostly on its GW or hard potentials, with real-space projectors and from a rough start in RPBE), on a saddle and the minima on its two sides, as rev-vdW-DF2 made them from a learned potential's path. They share the slab of 64 atoms, the k-mesh and the smearing. Both values are without spin, so that they can be compared. rev-vdW-DF2 found no moment at the saddle, though r²SCAN may have a lower, magnetic state. The minima needn't be the lowest states of the reactants and products, and a star marks what is adsorbed. This tests the programs, and says nothing of the functional's own error.", "bonded": {"before": "Si to 3 Mo; H to 1 Mo (×2)", "top": "Si to 3 Mo; H to 1 Mo (×2)", "after": "Si to 4 Mo; H to 3 Mo; H to 1 Mo"}, "top_above_the_minimum_before_it_eV": {"our DFT code": 0.087, "VASP": 0.088, "difference": "0.001 eV, of values near zero"}, "top_above_the_minimum_after_it_eV": {"our DFT code": 0.371, "VASP": 0.373, "difference": "0.002 eV, 0.5% of their mean size"}, "run_times": ["r²SCAN+rVV10 single point on a slab in our DFT code, with a search for lower electronic states, 3 runs (69 atoms): 198 to 212 s each on 16 vCPUs (AMD EPYC)."]}